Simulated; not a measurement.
{"title": "Electromigration barriers: the Zr interstitial in ZrSi2", "crystal": {"formula": "ZrSi2", "structure": "C49", "space group": "Cmcm (63)", "r²SCAN conventional cell's edges in Å, and its angles": [3.688, 14.866, 3.666, 90.0, 90.0, 90.0]}, "method": "Plane-wave PAW DFT in our DFT code, in a periodic cell of 96 sites, at the perfect crystal's lattice at 0 K, with no spin–orbit coupling or zero-point energy. The learned potential PET-MAD proposed the starting structures, and gives none of the values. Structures and vibrations are r²SCAN's, without spin, with 0.25 eV of Gaussian smearing and k-points about 0.24 Å⁻¹ apart. Energies are single points on an interpolated mesh that is three times as fine, extrapolated from 0.15 eV of smearing to none, each with a search for lower electronic and magnetic states at 0.30 Å⁻¹. PBEsol and RPBE take those structures, scaled to their own volumes of the crystal. The smooth cutoff's middle is 360 eV in r²SCAN and 360 eV in the others. Each energy is corrected to zero pressure, by r²SCAN's stress and bulk modulus. The vibrations of form 2, form 3, form 4, form 6, the saddle of hop 3, the saddle of hop 4, the saddle of hop 6, the saddle of hop 8, the saddle of hop 10, the saddle of hop 11, the saddle of hop 13 and the saddle of hop 14 were run separately, in 75 minutes on an H100, and aren't among its listed runs.", "lab_check": "This method missed its lab check. The main method differed from the measured values of 12 energies of vacancies' formation and migration by 12% on average; 5 elements' activation energies of self-diffusion by 3% on average; 5 elements' diffusion coefficients at high temperatures by a factor of 6.9 on average (all too low); 7 tracers' activation energies in compounds by 27% on average (5 too high); and 4 tracers' diffusion coefficients in compounds by a factor of 110 on average (all too low). Those are in Al, Co, Cu, Mo, MoSi2, Ni2Si, Ni3Al, NiAl, TiAl and W, and we found no firm value for Ru, Rh or Ir. Only the compounds' tracers were outside our limits. Compounds were taken as exactly stoichiometric, though a slight excess of one element can move their energies by more than these misses.", "our_tests": "In r²SCAN, in five or six crystals of high symmetry, cells of over twice the size moved 24 single defects' formation energies by 2% on average (0.13 eV at most), and 10 vacancies' barriers by 2% (0.08 eV). One of those cells' 9 searches for an interstitial missed its lowest form, by 0.2 eV. Denser k-points moved such energies by under 1% on average, and prefactors by up to threefold. A second search, on another potential, repeated 20 of 20 defects' barriers, and VASP's single points differed on 13 by under 1% on average (0.04 eV at most). A search can still miss a lower form or route. ", "about": "As this defect travels it carries 1 Zr atom with it. A migration barrier is the highest saddle of the lowest route found on which the defect advances without end, over the lowest form that has the same atoms, which needn't lie on that route. How much it carries depends on its number too, so the activation energy adds its formation energy, with atoms taken from or given to the bulk. That is an effective energy at 300 °C, with the chemical potentials that the bulk's single defects set at the exact composition. Rates are from classical harmonic transition-state theory, with the forms in equilibrium with each other, and are poor for barriers under about 0.15 eV. All methods use r²SCAN's vibrations of all the free atoms, in which any mode under 1.0 THz counts as that, but for a saddle's unstable one. Diffusion is that of a walk on the listed hops. A hop with no prefactor of its own takes that of r²SCAN's limiting one, and a form with no vibrations of its own takes the entropy of r²SCAN's lowest. The walk's count of parallel paths can be threefold off. The temperatures stand for a working chip, an accelerated test and the hottest step in making its wiring, at zero pressure. The current's force isn't calculated here. Lengths are in Å, volumes in Å³, charges in e and moments in μB. Bader charges are rough, and are left out where the program found their basins unstable.", "search": {"about": "The potential tried the extra atom's hops, alone and in exchange with a neighbour. The defect could have at most two further misplaced atoms or empty sites, within about 5 Å. It sought no saddle over 7 eV. r²SCAN screened the likely hops by single points, and refined the lowest routes by climbing-image elastic bands.", "on the potential": {"forms": 40, "elastic bands": 1652}, "in r²SCAN": {"single points": 55, "relaxations": 26, "elastic bands": 29}}, "effective formation energy of its lowest form, eV": {"r²SCAN": 6.26, "PBEsol": 6.26, "RPBE": 5.8, "spread": "0.47 eV, or 8% of their mean size"}, "supercell": [[-7.3756, 0.0, 7.3328], [-7.3756, 0.0, -7.3328], [0.0, -14.8658, -7.3328]], "perfect crystal, in r²SCAN": {"Si": {"mean Bader charge": -0.72, "mean Bader volume": 18.3}, "Zr": {"mean Bader charge": 1.43, "mean Bader volume": 13.7}}, "forms, with energies over each method's lowest": [{"form": 1, "energy, eV": {"r²SCAN": 0.0, "PBEsol": 0.0, "RPBE": 0.0}, "in r²SCAN": {"parts": [{"part": "Zr interstitial", "neighbours": {"Si": "4 at 2.43, 1 at 2.46", "Zr": "1 at 2.94, 4 at 2.98"}, "Bader charge": 0.77, "Bader volume": 13.3}], "structure": {"elements, in order": "Si64Zr33", "positions": [[-11.0725, -6.6627, -0.9161], [-11.0702, -8.1915, -2.7499], [-3.6874, -11.1391, -8.2567], [-9.2214, -14.0942, -4.5789], [-9.2194, -0.7559, 0.9166], [-9.2194, -11.1357, -6.4162], [-9.2787, -3.7313, 2.7185], [-7.377, -6.7211, -4.5761], [-7.3793, -8.2293, -6.4241], [-7.4005, -3.7389, -6.3618], [-7.3812, -11.131, -4.5932], [-7.3771, -6.7212, -0.9237], [-7.3669, -8.2546, -2.7499], [-7.3305, -3.7341, -2.7498], [-7.3812, -11.131, -0.9063], [-7.367, -6.6627, 2.749], [-7.3794, -8.2293, 0.9244], [-7.4005, -3.7388, 0.862], [-7.3761, -11.139, -11.9086], [-5.5316, -14.0739, -8.2549], [-5.5317, -0.7463, -2.7498], [-5.5317, -11.144, -10.0827], [-5.5317, -3.7319, -0.9564], [-5.5315, -13.9448, -4.6382], [-5.5315, -0.7239, 0.9212], [-5.5316, -11.1418, -6.4247], [-5.5317, -3.8344, 2.3566], [-12.9072, -13.9442, -8.1942], [-5.5313, -0.4195, 4.5832], [-5.5316, -11.1349, -2.7499], [-12.9071, -3.8342, -0.5237], [-3.6868, -6.7211, -4.5761], [-3.6844, -8.2293, -6.4242], [-11.0386, -3.7389, 0.9712], [-3.6823, -11.1311, -4.5933], [-3.6868, -6.721, -0.9237], [-3.6969, -8.2545, -2.7498], [-3.7332, -3.7342, -2.7499], [-11.0579, -11.1309, -8.239], [-11.0725, -6.6626, -4.5838], [-11.0599, -8.2292, -6.4083], [-3.663, -3.7388, 0.8618], [-11.0629, -11.139, -4.5758], [-1.8458, -14.0943, -8.2534], [-9.2186, -0.754, 4.5829], [-9.2357, -11.137, -2.7499], [-1.9031, -3.7313, -0.8855], [-9.2175, -14.0941, -11.9118], [-1.8438, -0.7559, 0.9165], [-1.8439, -11.1358, -6.4163], [-9.1603, -3.7313, -4.6142], [-9.2173, -14.0942, -8.2533], [-9.2199, -0.7537, -2.7498], [-9.2033, -11.1369, -10.0826], [-9.1603, -3.7314, -0.8855], [-7.367, -6.6628, -8.2489], [-7.3693, -8.1916, -10.0827], [-7.7854, -3.7916, 4.5829], [-7.3761, -11.1391, -8.2566], [-5.5316, -14.0738, -11.9103], [-12.9071, -0.7236, 0.9119], [-12.9073, -11.1417, -6.4077], [-5.5317, -3.732, -4.5434], [-10.6539, -3.7914, -2.7498], [-3.6876, -13.2801, -10.0826], [-11.0181, -1.5556, -0.8635], [-9.2198, -5.8971, 0.9164], [-9.2229, -9.0094, -4.5827], [-7.3879, -13.2645, -6.4321], [-7.3637, -1.5622, -4.5778], [-7.399, -13.2381, -2.7498], [-7.3637, -1.5622, -0.9219], [-7.3881, -13.2644, -13.7329], [-7.4208, -1.5556, 2.6964], [-5.5319, -5.9024, -2.7499], [-5.5319, -9.0084, -8.2521], [-5.5319, -5.9445, 0.8377], [-5.5318, -9.0202, -4.5916], [-12.9077, -5.8218, -2.75], [-5.5319, -9.0202, -0.908], [-3.6752, -13.2645, -6.4322], [-11.075, -1.5622, 2.7551], [-11.0396, -13.238, -10.0825], [-3.6994, -1.5623, -0.9221], [-11.0507, -13.2644, -6.4001], [-3.6424, -1.5554, 2.6967], [-1.9056, -5.9327, -2.7499], [-9.2229, -9.0094, -0.917], [-9.2197, -5.8971, -6.4164], [-1.8409, -9.0094, -4.5827], [-9.1584, -5.9326, -2.7499], [-9.2165, -9.0093, -8.2497], [-7.3756, -13.2801, -10.0826], [-7.4205, -1.5556, 6.4694], [-5.5319, -5.9444, -6.3377], [-12.9075, -9.0083, -4.5803], [-12.9075, -2.8785, -2.7501]]}}}, {"form": 2, "energy, eV": {"r²SCAN": 0.11, "PBEsol": 0.01, "RPBE": 0.18}, "in r²SCAN": {"parts": [{"part": "Zr on Si's site", "site's multiplicity and symmetry": "4, m2m"}, {"part": "Si interstitial", "neighbours": {"Si": "1 at 2.33, 3 at 2.35, 1 at 2.37", "Zr": "4 at 2.81"}}], "the parts' distances from each other, from an antisite's lattice site": [3.91], "other atoms far off any site, with that distance": [["Zr", 0.96]], "its vibrations' entropy over form 1's, with thermal expansion, in k": -0.7, "its share of these defects at 300 °C": 0.1}}, {"form": 3, "energy, eV": {"r²SCAN": 0.19, "PBEsol": 0.06, "RPBE": 0.23}, "in r²SCAN": {"parts": [{"part": "Zr on Si's site", "site's multiplicity and symmetry": "4, m2m"}, {"part": "Si interstitial", "neighbours": {"Si": "2 at 2.30, 1 at 2.34, 1 at 2.40", "Zr": "1 at 2.65, 2 at 2.85"}}], "the parts' distances from each other, from an antisite's lattice site": [1.87], "other atoms far off any site, with that distance": [["Zr", 1.08]], "its vibrations' entropy over form 1's, with thermal expansion, in k": -0.3, "its share of these defects at 300 °C": 0.03}}, {"form": 4, "energy, eV": {"r²SCAN": 0.28, "PBEsol": 0.07, "RPBE": 0.31}, "in r²SCAN": {"parts": [{"part": "Zr on Si's site", "site's multiplicity and symmetry": "4, m2m"}, {"part": "Si interstitial", "neighbours": {"Si": "1 at 2.27, 2 at 2.32, 1 at 2.37", "Zr": "1 at 2.55, 1 at 2.78, 1 at 2.82, 1 at 2.84, 1 at 2.86"}}], "the parts' distances from each other, from an antisite's lattice site": [2.1], "other atoms far off any site, with that distance": [["Zr", 0.88]], "its vibrations' entropy over form 1's, with thermal expansion, in k": 0.0, "its share of these defects at 300 °C": 0.01}}, {"form": 5, "energy, eV": {"r²SCAN": 0.31, "PBEsol": 0.17, "RPBE": 0.34}, "in r²SCAN": {"parts": [{"part": "Zr on Si's site", "site's multiplicity and symmetry": "4, m2m"}, {"part": "Si interstitial", "neighbours": {"Si": "2 at 2.29, 1 at 2.33, 1 at 2.41", "Zr": "1 at 2.65, 2 at 2.84"}}], "the parts' distances from each other, from an antisite's lattice site": [1.91], "other atoms far off any site, with that distance": [["Zr", 1.08]]}}, {"form": 6, "energy, eV": {"r²SCAN": 0.34, "PBEsol": 0.11, "RPBE": 0.35}, "in r²SCAN": {"parts": [{"part": "Zr on Si's site", "site's multiplicity and symmetry": "4, m2m"}, {"part": "Si interstitial", "neighbours": {"Si": "1 at 2.26, 2 at 2.31, 1 at 2.40", "Zr": "1 at 2.57, 1 at 2.76, 1 at 2.81, 1 at 2.83, 1 at 2.85"}}], "the parts' distances from each other, from an antisite's lattice site": [2.1], "other atoms far off any site, with that distance": [["Zr", 0.93]], "its vibrations' entropy over form 1's, with thermal expansion, in k": 0.2}}, {"form": 7, "energy, eV": {"r²SCAN": 0.51, "PBEsol": 0.35, "RPBE": 0.52}, "in r²SCAN": {"parts": [{"part": "Zr on Si's site", "site's multiplicity and symmetry": "4, m2m"}, {"part": "Si interstitial", "neighbours": {"Si": "1 at 2.34, 2 at 2.43, 1 at 2.46", "Zr": "1 at 2.73, 1 at 2.75, 1 at 2.86, 1 at 2.95"}}], "dumbbell": "Si and Si share Si's site, 2.46 Å apart.", "the parts' distances from each other, from an antisite's lattice site": [1.84], "other atoms far off any site, with that distance": [["Si", 1.66], ["Zr", 1.17]]}}, {"form": 8, "energy, eV": {"r²SCAN": 0.52, "PBEsol": 0.38, "RPBE": 0.54}, "in r²SCAN": {"parts": [{"part": "Zr on Si's site", "site's multiplicity and symmetry": "4, m2m"}, {"part": "Si interstitial", "neighbours": {"Si": "1 at 2.35, 1 at 2.40, 1 at 2.43, 1 at 2.46", "Zr": "1 at 2.74, 1 at 2.76, 1 at 2.86, 1 at 2.96"}}], "dumbbell": "Si and Si share Si's site, 2.46 Å apart.", "the parts' distances from each other, from an antisite's lattice site": [1.86], "other atoms far off any site, with that distance": [["Si", 1.65], ["Zr", 1.19]]}}, {"form": 9, "energy, eV": {"r²SCAN": 0.65, "PBEsol": 0.51, "RPBE": 0.68}, "in r²SCAN": {"parts": [{"part": "Zr on Si's site", "site's multiplicity and symmetry": "4, m2m"}, {"part": "Si interstitial", "neighbours": {"Si": "2 at 2.31, 3 at 2.33", "Zr": "2 at 2.81, 2 at 2.87"}}], "the parts' distances from each other, from an antisite's lattice site": [4.24], "other atoms far off any site, with that distance": [["Zr", 0.77]]}}, {"form": 10, "energy, eV": {"r²SCAN": 0.67, "PBEsol": 0.49, "RPBE": 0.72}, "in r²SCAN": {"parts": [{"part": "Zr interstitial", "neighbours": {"Si": "2 at 2.73, 2 at 2.88, 2 at 3.02, 2 at 3.09", "Zr": "2 at 2.81"}}], "dumbbell": "Zr and Si share Si's site, 2.74 Å apart.", "other atoms far off any site, with that distance": [["Si", 1.73], ["Si", 1.73]]}}, {"form": 11, "energy, eV": {"r²SCAN": 0.7, "PBEsol": 0.51, "RPBE": 0.75}, "in r²SCAN": {"parts": [{"part": "Zr interstitial", "neighbours": {"Si": "2 at 2.73, 2 at 2.86, 2 at 3.03, 2 at 3.09", "Zr": "2 at 2.82"}}], "dumbbell": "Zr and Si share Si's site, 2.73 Å apart.", "other atoms far off any site, with that distance": [["Si", 1.73], ["Si", 1.72]]}}], "hops, with energies likewise": [{"hop": 1, "from form": 4, "to form": 4, "moves": ["Zr goes 1.36 Å along about ⟨100⟩"], "saddle, eV": {"r²SCAN": 0.38, "PBEsol": 0.17, "RPBE": 0.4}}, {"hop": 2, "from form": 3, "to form": 4, "moves": ["Zr goes 1.52 Å"], "saddle, eV": {"r²SCAN": 0.51, "PBEsol": 0.3, "RPBE": 0.52}, "note": "To within 0.15 Å, its saddle is also that of this hop in another orientation, and they share its rate in the diffusion."}, {"hop": 3, "from form": 6, "to form": 6, "moves": ["Zr goes 1.5 Å along about ⟨001⟩"], "saddle, eV": {"r²SCAN": 0.56, "PBEsol": 0.35, "RPBE": 0.57}, "r²SCAN Vineyard prefactor from form 1, THz": 73.0}, {"hop": 4, "from form": 7, "to form": 3, "moves": ["Si goes 1.54 Å, from off the sites to Si's site"], "saddle, eV": {"r²SCAN": 0.6, "PBEsol": 0.41, "RPBE": 0.57}, "r²SCAN Vineyard prefactor from form 1, THz": 52.0}, {"hop": 5, "from form": 6, "to form": 7, "moves": ["Si goes 1.56 Å, from Si's site to off the sites"], "saddle, eV": {"r²SCAN": 0.63, "PBEsol": 0.4, "RPBE": 0.6}, "r²SCAN Vineyard prefactor from form 1, THz": 70.0}, {"hop": 6, "from form": 6, "to form": 11, "moves": ["Si goes 1.58 Å, from Si's site to off the sites", "Zr goes 1.03 Å"], "saddle, eV": {"r²SCAN": 0.71, "PBEsol": 0.5, "RPBE": 0.73}, "r²SCAN Vineyard prefactor from form 1, THz": 110.0}, {"hop": 7, "from form": 5, "to form": 6, "moves": ["Zr goes 1.56 Å"], "saddle, eV": {"r²SCAN": 0.66, "PBEsol": 0.45, "RPBE": 0.65}, "r²SCAN Vineyard prefactor from form 1, THz": 110.0}, {"hop": 8, "from form": 8, "to form": 5, "moves": ["Si goes 1.51 Å, from off the sites to Si's site"], "saddle, eV": {"r²SCAN": 0.63, "PBEsol": 0.44, "RPBE": 0.6}, "r²SCAN Vineyard prefactor from form 1, THz": 46.0}, {"hop": 9, "from form": 4, "to form": 8, "moves": ["Si goes 1.58 Å, from Si's site to off the sites"], "saddle, eV": {"r²SCAN": 0.66, "PBEsol": 0.44, "RPBE": 0.63}, "r²SCAN Vineyard prefactor from form 1, THz": 56.0}, {"hop": 10, "from form": 4, "to form": 10, "moves": ["Si goes 1.61 Å, from Si's site to off the sites", "Zr goes 1.04 Å"], "saddle, eV": {"r²SCAN": 0.73, "PBEsol": 0.53, "RPBE": 0.73}, "r²SCAN Vineyard prefactor from form 1, THz": 100.0}, {"hop": 11, "from form": 5, "to form": 1, "moves": ["Si goes 1.61 Å, from off the sites to Si's site"], "saddle, eV": {"r²SCAN": 0.51, "PBEsol": 0.49, "RPBE": 0.5}, "r²SCAN Vineyard prefactor from form 1, THz": 4.6}, {"hop": 12, "from form": 8, "to form": 7, "moves": ["Zr goes 1.7 Å"], "saddle, eV": {"r²SCAN": 0.76, "PBEsol": 0.52, "RPBE": 0.74}}, {"hop": 13, "from form": 1, "to form": 3, "moves": ["Si goes 1.62 Å, from Si's site to off the sites"], "saddle, eV": {"r²SCAN": 0.55, "PBEsol": 0.53, "RPBE": 0.53}, "r²SCAN Vineyard prefactor from form 1, THz": 7.1}, {"hop": 14, "from form": 5, "to form": 3, "moves": ["Si goes 1.7 Å, from Si's site to off the sites", "Si goes 1.69 Å, from off the sites to Si's site", "Zr goes 1.23 Å along about ⟨101⟩"], "saddle, eV": {"r²SCAN": 0.81, "PBEsol": 0.66, "RPBE": 0.83}, "r²SCAN Vineyard prefactor from form 1, THz": 130.0}, {"hop": 15, "from form": 4, "to form": 1, "moves": ["Si goes 2.11 Å, from off the sites to Si's site", "Zr goes 1.2 Å"], "saddle, eV": {"r²SCAN": 1.1, "PBEsol": 1.0, "RPBE": 1.01}}, {"hop": 16, "from form": 1, "to form": 9, "moves": ["Si goes 3.66 Å along about ⟨100⟩, from Si's site to Si's site", "Si goes 2.03 Å along about ⟨010⟩, from Si's site to off the sites", "Zr goes 1.35 Å along about ⟨010⟩, from off the sites to Si's site"], "saddle, eV": {"r²SCAN": 2.0, "PBEsol": 1.76, "RPBE": 1.8}}, {"hop": 17, "from form": 4, "to form": 1, "moves": ["Zr goes 2.82 Å, from Zr's site to off the sites", "Zr goes 2.43 Å, from off the sites to Zr's site", "Si goes 2.04 Å, from off the sites to Si's site"], "saddle, eV": {"r²SCAN": 3.93, "PBEsol": 3.61, "RPBE": 3.67}}, {"hop": 18, "from form": 5, "to form": 9, "moves": ["Si goes 3.68 Å along about ⟨100⟩, from Si's site to Si's site", "Zr goes 3.39 Å along about ⟨2-10⟩, from Zr's site to Si's site", "Zr goes 2.79 Å along about ⟨1-10⟩, from off the sites to Zr's site", "Si goes 1.96 Å along about ⟨010⟩, from Si's site to off the sites", "Si goes 1.92 Å, from off the sites to Si's site"], "saddle, eV": {"r²SCAN": 4.32, "PBEsol": 3.98, "RPBE": 3.99}, "r²SCAN Vineyard prefactor from form 1, THz": 80.0}], "directions": {"along a": {"the hops in one period of r²SCAN's route, each in some orientation and sense": [7, 5, 4, 4, 5, 7, 11, 11], "limiting hop": {"r²SCAN": 7, "PBEsol": 11, "RPBE": 9}, "migration barrier, eV": {"r²SCAN": 0.66, "PBEsol": 0.49, "RPBE": 0.63, "spread": "0.17 eV, or 29% of their mean size"}, "activation energy, with its formation, eV": {"r²SCAN": 6.92, "PBEsol": 6.75, "RPBE": 6.43, "spread": "0.49 eV, or 7% of their mean size"}, "r²SCAN migration volume": -9.3, "rates": {"r²SCAN unstable mode, i THz": 2.0, "r²SCAN Vineyard prefactor from form 1, in the fixed cell, THz": 110.0, "prefactor with thermal expansion, as used, THz": 7.5, "prefactor in a method with another limiting hop or lowest form, from r²SCAN's vibrations of those, with thermal expansion, as used, THz": {"PBEsol": 3.1, "RPBE": 6.3}, "log10 of the passages over one such saddle each way, per second, over the number of defects in the lowest form": {"100 °C": {"r²SCAN": 4.0, "PBEsol": 5.9, "RPBE": 4.3, "spread": 1.9}, "300 °C": {"r²SCAN": 7.1, "PBEsol": 8.2, "RPBE": 7.3, "spread": 1.1}, "400 °C": {"r²SCAN": 7.9, "PBEsol": 8.8, "RPBE": 8.1, "spread": 0.9}}}, "log10 of the defect's own diffusion coefficient at 300 °C, in cm²/s": {"r²SCAN": -7.9, "PBEsol": -7.3, "RPBE": -7.7}, "limiting saddle, in r²SCAN": {"moving atoms": [{"element": "Zr", "off the straight line": 0.11, "neighbours": {"Si": "1 at 2.46, 1 at 2.59, 1 at 2.67, 1 at 2.91, 1 at 3.02, 1 at 3.16", "Zr": "1 at 2.83, 1 at 2.86, 1 at 3.15"}, "Bader charge": 1.03, "Bader volume": 15.2}], "structure": {"elements, in order": "Si64Zr33", "positions": [[-11.0951, -6.6738, -0.9196], [-11.1618, -8.2682, -2.7102], [-11.0632, -3.7066, -2.7531], [-3.1674, -11.3739, -8.0229], [-9.1597, -14.1509, -4.6317], [-9.201, -0.8123, 0.8904], [-9.2449, -11.1561, -6.39], [-9.2267, -3.6964, 2.7294], [-7.4074, -6.6149, -4.5534], [-7.4687, -8.1185, -6.3625], [-7.3874, -3.71, -6.407], [-7.3512, -11.1571, -4.6091], [-7.3902, -6.6483, -0.925], [-7.3968, -8.1877, -2.7528], [-7.3839, -3.7232, -2.7493], [-7.3355, -11.1728, -0.9286], [-7.4024, -6.5013, 2.6845], [-7.4028, -8.1517, 0.9077], [-7.377, -3.7157, 0.9034], [-7.1393, -11.2996, -12.0559], [-5.4831, -14.0197, -8.3042], [-5.5204, -0.7621, -2.7586], [-7.3375, -10.117, -10.0946], [-5.5334, -3.7115, -0.9232], [-5.5339, -14.1279, -4.5842], [-5.5221, -0.7504, 0.8866], [-5.4661, -11.1207, -6.4715], [-5.5295, -3.7036, 2.7399], [-12.8948, -14.1391, -8.2649], [-5.5281, -0.7991, 4.574], [-5.5403, -11.1649, -2.7678], [-12.9114, -3.7051, -0.909], [-3.6911, -6.6636, -4.5918], [-3.6934, -8.2065, -6.4148], [-11.0722, -3.7083, 0.9125], [-3.6766, -11.1473, -4.5858], [-3.6953, -6.6661, -0.9152], [-3.7052, -8.1853, -2.7568], [-3.7057, -3.6967, -2.7517], [-11.0604, -11.1482, -8.2619], [-11.0958, -6.7165, -4.5592], [-11.0795, -8.215, -6.42], [-3.6999, -3.6999, 0.9134], [-11.0618, -11.2128, -4.7006], [-1.8088, -14.148, -8.2424], [-9.1917, -0.804, 4.5688], [-9.2015, -11.2007, -2.7982], [-1.861, -3.6928, -0.9074], [-9.1906, -14.1249, -11.9156], [-1.8253, -0.8106, 0.9197], [-1.7063, -11.1714, -6.2588], [-9.2303, -3.7029, -4.5717], [-9.1997, -14.1237, -8.2577], [-9.1992, -0.7752, -2.7524], [-9.4249, -11.2179, -10.0709], [-9.2199, -3.7058, -0.9229], [-7.4326, -6.4789, -8.1809], [-7.4436, -7.8255, -10.079], [-7.3846, -3.6945, 4.5748], [-7.3444, -11.1768, -8.0418], [-5.5095, -14.0596, -11.9111], [-12.8922, -0.7836, 0.9242], [-12.8639, -11.1551, -6.4893], [-5.5342, -3.7113, -4.5803], [-11.0601, -1.5787, -0.9232], [-9.245, -5.8381, 0.8943], [-9.2554, -9.022, -4.558], [-7.3518, -13.3167, -6.4183], [-7.3637, -1.5771, -4.5809], [-7.3595, -13.3169, -2.7589], [-7.359, -1.5777, -0.9295], [-7.3385, -13.3564, -13.773], [-7.3589, -1.5864, 2.7305], [-5.5351, -5.8529, -2.7519], [-5.7167, -8.7618, -8.1768], [-5.5269, -5.8508, 0.9054], [-5.5477, -9.0053, -4.5988], [-12.9161, -5.8181, -2.753], [-5.5472, -9.0078, -0.9374], [-3.6516, -13.346, -6.3656], [-11.0525, -1.5825, 2.7355], [-11.0797, -13.3352, -10.0931], [-3.6855, -1.5662, -0.9191], [-11.0334, -13.3268, -6.4589], [-3.6837, -1.5672, 2.7428], [-1.8865, -5.8003, -2.755], [-9.222, -9.0328, -0.9181], [-9.2671, -5.8292, -6.384], [-1.8275, -9.0006, -4.548], [-9.2463, -5.8573, -2.7427], [-9.2218, -8.9914, -8.2576], [-7.3886, -13.2601, -10.0771], [-7.3565, -1.5878, 6.419], [-5.5476, -5.8369, -6.392], [-12.9777, -8.964, -4.6339], [-4.9468, -11.0304, -9.6815], [-3.557, -13.4796, -10.1567]]}}}, "along b": {"the hops in one period of r²SCAN's route, each in some orientation and sense": [18, 16, 11], "limiting hop": {"r²SCAN": 18, "PBEsol": 18, "RPBE": 18}, "migration barrier, eV": {"r²SCAN": 4.32, "PBEsol": 3.98, "RPBE": 3.99, "spread": "0.34 eV, or 8% of their mean size"}, "activation energy, with its formation, eV": {"r²SCAN": 10.58, "PBEsol": 10.24, "RPBE": 9.79, "spread": "0.79 eV, or 8% of their mean size"}, "r²SCAN migration volume": 2.5, "rates": {"r²SCAN unstable mode, i THz": 2.7, "r²SCAN Vineyard prefactor from form 1, in the fixed cell, THz": 80.0, "prefactor with thermal expansion, as used, THz": 160.0, "log10 of the passages over one such saddle each way, per second, over the number of defects in the lowest form": {"100 °C": {"r²SCAN": -44.1, "PBEsol": -39.5, "RPBE": -39.7, "spread": 4.6}, "300 °C": {"r²SCAN": -23.7, "PBEsol": -20.8, "RPBE": -20.9, "spread": 2.9}, "400 °C": {"r²SCAN": -18.1, "PBEsol": -15.6, "RPBE": -15.7, "spread": 2.5}}}, "log10 of the defect's own diffusion coefficient at 300 °C, in cm²/s": {"r²SCAN": -37.8, "PBEsol": -35.3, "RPBE": -34.9}, "limiting saddle, in r²SCAN": {"moving atoms": [{"element": "Si", "off the straight line": 0.21, "neighbours": {"Si": "1 at 2.28, 1 at 2.50, 1 at 2.92", "Zr": "1 at 2.39, 1 at 2.43, 1 at 2.46, 1 at 2.52"}, "Bader charge": -0.84, "Bader volume": 16.6}, {"element": "Zr", "off the straight line": 1.12, "neighbours": {"Si": "1 at 2.39, 1 at 2.52, 1 at 2.67, 1 at 2.89", "Zr": "1 at 2.57, 1 at 2.77, 1 at 3.10"}, "Bader charge": 0.89, "Bader volume": 15.5}, {"element": "Zr", "off the straight line": 0.16, "neighbours": {"Si": "2 at 2.66, 1 at 2.68, 1 at 2.73, 1 at 2.78, 1 at 2.79, 2 at 2.82, 1 at 3.08", "Zr": "1 at 2.77"}, "Bader charge": 1.26, "Bader volume": 13.8}, {"element": "Si", "off the straight line": 0.12, "neighbours": {"Si": "1 at 2.28, 1 at 2.47, 1 at 2.51", "Zr": "1 at 2.62, 1 at 2.63, 1 at 2.87, 1 at 2.92"}, "Bader charge": -0.62, "Bader volume": 17.0}, {"element": "Si", "off the straight line": 0.04, "neighbours": {"Si": "1 at 2.53, 1 at 2.55, 1 at 2.59, 1 at 2.71", "Zr": "1 at 2.65, 1 at 2.78, 1 at 2.81, 1 at 2.84"}, "Bader charge": -0.55, "Bader volume": 17.5}], "structure": {"elements, in order": "Si64Zr33", "positions": [[-11.0653, -6.6823, -0.9101], [-11.0814, -8.2168, -2.7306], [-11.0496, -3.8058, -2.7568], [-3.7009, -11.0587, -8.1416], [-9.2889, -12.59, -4.4874], [-9.2287, -0.7638, 0.9679], [-9.2132, -11.0759, -6.4512], [-9.2283, -3.8323, 2.7287], [-7.3777, -6.6821, -4.5712], [-7.3907, -8.2143, -6.4064], [-7.3836, -3.8696, -6.3423], [-7.3138, -10.9957, -4.624], [-7.3599, -6.6706, -0.9114], [-7.368, -8.2146, -2.7314], [-7.3677, -3.7809, -2.746], [-7.3919, -11.0185, -0.8063], [-7.374, -6.6777, 2.7531], [-7.371, -8.2162, 0.9327], [-7.3827, -3.8523, 0.8367], [-7.3879, -11.148, -11.8936], [-5.56, -14.145, -8.2104], [-5.4082, -0.7932, -2.7627], [-5.6373, -11.0762, -10.0445], [-5.5, -3.7597, -0.9316], [-5.5825, -14.1644, -4.5254], [-5.4898, -0.8021, 0.9079], [-5.5336, -11.1585, -6.3873], [-5.4671, -3.8307, 2.7502], [-12.95, -14.1193, -8.2922], [-5.3996, -1.0052, 4.582], [-5.4207, -11.0508, -2.7352], [-12.8677, -3.859, -0.9232], [-3.6822, -6.6774, -4.5771], [-3.6909, -8.2279, -6.3956], [-11.0583, -3.8902, 0.8417], [-3.6872, -11.1445, -4.5612], [-3.6817, -6.6767, -0.9135], [-3.679, -8.2174, -2.7381], [-3.6644, -3.7908, -2.7504], [-11.0749, -11.1572, -8.222], [-11.0633, -6.6786, -4.5731], [-11.0655, -8.2061, -6.406], [-3.673, -3.7683, 0.8959], [-11.1762, -11.0182, -4.5431], [-1.8194, -14.257, -8.3923], [-7.6063, -0.4515, 4.6589], [-9.2921, -10.9473, -2.6185], [-1.8594, -3.7973, -0.925], [-9.2119, -14.1333, -11.9093], [-1.8154, -0.7499, 0.9017], [-1.8505, -11.1389, -6.3979], [-9.2096, -3.7796, -4.5702], [-9.2368, -14.17, -8.2286], [-9.2138, -0.7898, -2.7468], [-9.2163, -11.1653, -10.0656], [-9.2002, -3.7889, -0.9302], [-7.3861, -6.6769, -8.2437], [-7.388, -8.2181, -10.0691], [-7.3698, -3.8586, 4.5784], [-7.3863, -11.1751, -8.2199], [-5.4667, -14.1233, -11.8882], [-12.9173, -0.7167, 0.8987], [-12.9195, -11.1427, -6.4068], [-5.6, -3.8632, -4.6018], [-11.0561, -1.6707, -0.8918], [-9.2108, -5.9565, 0.9029], [-9.2335, -8.9585, -4.5741], [-7.4202, -13.3148, -6.3396], [-7.3524, -1.6299, -4.5676], [-7.3544, -12.8732, -2.6992], [-7.3578, -1.6285, -0.9217], [-7.3813, -13.2826, -13.7656], [-7.2754, -1.8409, 2.5828], [-5.5257, -5.9225, -2.7407], [-5.5603, -8.9923, -8.212], [-5.5137, -5.9214, 0.9054], [-5.509, -8.958, -4.5763], [-12.9006, -5.9445, -2.7505], [-5.5166, -8.9786, -0.8851], [-3.6922, -13.3007, -6.3957], [-11.2477, -1.9111, 2.5643], [-11.0695, -13.3065, -10.0743], [-3.6536, -1.607, -0.9145], [-11.0581, -13.2876, -6.3817], [-3.6458, -1.6455, 2.7248], [-1.8412, -5.9316, -2.7486], [-9.2234, -8.9201, -0.8648], [-9.2291, -5.925, -6.4062], [-1.8446, -9.0138, -4.5584], [-9.2155, -5.9157, -2.7475], [-9.2228, -9.0049, -8.2421], [-7.374, -13.3174, -10.0616], [-7.3094, -1.8432, 6.6236], [-5.5372, -5.9745, -6.4206], [-12.9323, -8.9699, -4.5707], [-3.8348, -13.0199, -9.9312], [-2.3039, -14.9829, -11.1435]]}}}, "along c": {"the hops in one period of r²SCAN's route, each in some orientation and sense": [5, 4, 13, 13, 4, 5, 3], "limiting hop": {"r²SCAN": 5, "PBEsol": 6, "RPBE": 5}, "migration barrier, eV": {"r²SCAN": 0.63, "PBEsol": 0.5, "RPBE": 0.6, "spread": "0.12 eV, or 22% of their mean size"}, "activation energy, with its formation, eV": {"r²SCAN": 6.89, "PBEsol": 6.76, "RPBE": 6.4, "spread": "0.50 eV, or 7% of their mean size"}, "r²SCAN migration volume": -7.6, "rates": {"r²SCAN unstable mode, i THz": 2.6, "r²SCAN Vineyard prefactor from form 1, in the fixed cell, THz": 70.0, "prefactor with thermal expansion, as used, THz": 7.7, "prefactor in a method with another limiting hop or lowest form, from r²SCAN's vibrations of those, with thermal expansion, as used, THz": {"PBEsol": 4.6}, "log10 of the passages over one such saddle each way, per second, over the number of defects in the lowest form": {"100 °C": {"r²SCAN": 4.4, "PBEsol": 5.8, "RPBE": 4.8, "spread": 1.4}, "300 °C": {"r²SCAN": 7.4, "PBEsol": 8.2, "RPBE": 7.6, "spread": 0.8}, "400 °C": {"r²SCAN": 8.2, "PBEsol": 8.9, "RPBE": 8.4, "spread": 0.7}}}, "log10 of the defect's own diffusion coefficient at 300 °C, in cm²/s": {"r²SCAN": -7.8, "PBEsol": -7.3, "RPBE": -7.6}, "limiting saddle, in r²SCAN": {"moving atoms": [{"element": "Si", "off the straight line": 0.04, "neighbours": {"Si": "1 at 2.34, 1 at 2.36, 1 at 2.68, 1 at 2.75", "Zr": "1 at 2.68, 1 at 2.72, 1 at 2.80, 1 at 2.81"}, "Bader charge": -0.61, "Bader volume": 17.3}], "structure": {"elements, in order": "Si64Zr33", "positions": [[-11.0503, -6.7647, -1.0074], [-11.0578, -8.3214, -2.7917], [-3.6828, -11.1499, -8.2611], [-9.204, -14.1013, -4.5882], [-9.2055, -0.7884, 0.9114], [-9.2141, -11.1566, -6.4224], [-9.2336, -3.7007, 2.7129], [-7.3047, -6.7284, -4.6339], [-7.3625, -8.2552, -6.4391], [-7.4893, -3.7135, -6.3168], [-7.3686, -11.1398, -4.6038], [-7.3357, -6.7116, -0.9204], [-7.3341, -8.2421, -2.7726], [-7.3371, -3.7264, -2.7686], [-7.3702, -11.1391, -0.9105], [-7.4243, -6.6982, 2.7057], [-7.3826, -8.2342, 0.9018], [-7.2602, -3.7112, 1.0255], [-7.3888, -11.1466, -11.9136], [-5.5136, -14.0779, -8.238], [-5.5136, -0.7294, -2.7549], [-5.5387, -11.161, -10.0916], [-5.4957, -3.715, -0.9034], [-5.5329, -13.9641, -4.6137], [-5.5014, -0.7397, 0.9652], [-5.5288, -11.1524, -6.4305], [-4.6047, -4.216, 2.8644], [-12.9307, -13.9529, -8.1868], [-5.5671, -0.4556, 4.607], [-5.5254, -11.1341, -2.7558], [-13.1769, -3.6569, -0.676], [-3.6907, -6.6682, -4.6182], [-3.68, -8.1997, -6.4492], [-11.075, -3.6672, 0.9312], [-3.684, -11.1464, -4.588], [-3.6883, -6.7002, -0.9171], [-3.6917, -8.2071, -2.7675], [-3.6957, -3.7094, -2.7667], [-11.0644, -11.1433, -8.2443], [-11.0558, -6.7258, -4.5556], [-11.0574, -8.2401, -6.4163], [-3.6427, -3.6989, 0.7956], [-11.0627, -11.1545, -4.5939], [-1.8505, -14.0818, -8.2382], [-9.2382, -0.7327, 4.5842], [-9.2263, -11.1493, -2.7567], [-1.8505, -3.7128, -0.9142], [-9.228, -14.1234, -11.88], [-1.8671, -0.7525, 0.9454], [-1.8472, -11.1434, -6.4238], [-9.2709, -3.766, -4.4338], [-9.2218, -14.0982, -8.2404], [-9.224, -0.8152, -2.7035], [-9.2161, -11.1492, -10.0883], [-8.8309, -3.6127, -0.7503], [-7.4261, -6.7152, -8.2403], [-7.4047, -8.2319, -10.1042], [-7.6195, -3.7741, 4.5712], [-7.383, -11.1505, -8.2553], [-5.5421, -14.0595, -11.9066], [-12.9552, -0.7223, 0.9396], [-12.9119, -11.1538, -6.4135], [-5.5222, -3.7082, -4.6048], [-12.9047, -2.752, -2.8606], [-3.6832, -13.2789, -10.0878], [-11.1511, -1.4263, -0.8685], [-9.2305, -5.8391, 0.8636], [-9.1956, -9.0384, -4.6111], [-7.3788, -13.2835, -6.4291], [-7.3837, -1.569, -4.5543], [-7.3936, -13.2412, -2.7499], [-7.2824, -1.5106, -0.8885], [-7.4081, -13.2736, -13.7257], [-7.3811, -1.5372, 2.8014], [-5.5075, -5.862, -2.7686], [-5.5314, -9.0235, -8.2732], [-5.5062, -5.8967, 0.9202], [-5.5107, -9.0183, -4.6093], [-13.0509, -5.9949, -2.7701], [-5.5162, -9.0217, -0.9146], [-3.6727, -13.2785, -6.4155], [-11.0711, -1.5501, 2.7415], [-11.0615, -13.2599, -10.0762], [-3.6867, -1.5506, -0.9098], [-11.0565, -13.2886, -6.4047], [-3.6973, -1.5699, 2.8135], [-1.888, -5.8909, -2.7698], [-9.213, -9.0174, -0.9375], [-9.2243, -5.8782, -6.3993], [-1.8558, -9.0128, -4.5981], [-9.0518, -6.0373, -2.8187], [-9.2325, -9.025, -8.2568], [-7.3748, -13.2859, -10.0737], [-7.4228, -1.5269, 6.4308], [-5.5164, -5.8631, -6.4685], [-12.9213, -9.0294, -4.6034], [-10.9694, -4.2288, -1.8466]]}}}}, "for reference, copper's vacancy, calculated alike": {"migration barrier, eV": {"r²SCAN": 0.81, "PBEsol": 0.82, "RPBE": 0.69}, "activation energy, with its formation, eV": {"r²SCAN": 1.96, "PBEsol": 2.07, "RPBE": 1.68}}, "doubts": ["Some of these results are doubtful; see the notes after them."], "notes_on_the_results": {"doubts": ["The potential's search left paths untried or unsettled that might be lower."]}, "run_times": ["r²SCAN relaxation of the crystal, and its stresses in each functional, in our DFT code (6 atoms): 92 s on 16 vCPUs (AMD EPYC).", "r²SCAN relaxation in our DFT code, 5 runs (96 to 97 atoms): 10 to 245 s each on 16 vCPUs (AMD EPYC, Intel Xeon).", "r²SCAN single point, with a search for lower electronic states, in our DFT code, 23 runs (96 to 97 atoms): 16 to 29 s each on one H200.", "PBEsol single point, with a search for lower electronic states, in our DFT code, 22 runs (96 to 97 atoms): 13 to 23 s each on one H200.", "RPBE single point, with a search for lower electronic states, in our DFT code, 23 runs (96 to 97 atoms): 13 to 22 s each on one H200.", "r²SCAN vibrations in our DFT code, 4 runs (96 to 97 atoms): 11 to 361 s each on one H200.", "search for forms and paths on a learned potential (97 atoms): 7,401 s on 16 vCPUs (Intel Xeon).", "r²SCAN single points on proposed structures in our DFT code, 10 runs (97 atoms): 33 to 249 s each on 16 vCPUs (AMD EPYC, Intel Xeon).", "r²SCAN relaxation in our DFT code, 13 runs (97 atoms): 8 to 16 s each on one H200.", "r²SCAN climbing-image elastic band in our DFT code, 14 runs (97 atoms): 15 to 29 s each on one H200.", "PBEsol single point, with a search for lower electronic states, in our DFT code, 8 runs (97 atoms): 14 to 18 s each on one H100.", "r²SCAN vibrations, for some of the atoms, in our DFT code, 17 runs (97 atoms): 52 to 75 s each on one H100.", "search for forms and paths on a learned potential (97 atoms): 7,009 s on 32 vCPUs (AMD EPYC).", "r²SCAN climbing-image elastic band in our DFT code, 4 runs (97 atoms): 516 to 1,116 s each on 16 vCPUs (Intel Xeon).", "r²SCAN climbing-image elastic band in our DFT code, 11 runs (97 atoms): 16 to 67 s each on one H100.", "r²SCAN relaxation in our DFT code, 9 runs (97 atoms): 8 to 12 s each on one H100.", "r²SCAN single point, with a search for lower electronic states, in our DFT code, 7 runs (97 atoms): 18 to 23 s each on one H100.", "RPBE single point, with a search for lower electronic states, in our DFT code, 7 runs (97 atoms): 14 to 19 s each on one H100.", "r²SCAN vibrations, for some of the atoms, in our DFT code, 7 runs (97 atoms): 1,725 to 5,363 s each on 16 vCPUs (AMD EPYC, Intel Xeon)."]}